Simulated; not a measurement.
{"series": "Defects on a site of Al in rhombohedral LaAlO3, at the charge -1", "what_changes": "the guest", "about": "These values are gathered from the members' own records, and the series may have further members that aren't given here. A pair of members is compared in the methods that have both. The methods disagree on it if two put it in opposite orders, each by more than any stated margin, and it's otherwise too close to tell if one is within that margin. Signs are counted likewise. A percentage is null where the mean size is within the margin. Agreement between methods doesn't show that they're right.", "quantities": [{"quantity": "the relaxation volume with the Fermi level tied to the valence band's edge, in Å³", "methods_and_checks": ["Plane-wave PAW DFT, from supercells' stresses, with each method on its own lattice. Against measurements, and as a share of their mean size, HSE06 missed the volumes of 12 dopants in Si, Ge, GaAs and diamond by 20% on average, the pressure shifts of 16 levels in Si, Ge, GaAs and InP by 19%, and the traceless dipoles of 6 defects in Si and diamond by 26%, with every clear sign right. Most of those levels' shifts are largely the band's own. No other host was checked, and so no oxide or nitride."], "members": [{"member": "Co on a site of Al", "HSE06": 9.2, "DD-r²SCAN": 9.1, "r²SCAN": 8.7}, {"member": "Cu on a site of Al", "HSE06": 8.7, "DD-r²SCAN": 8.3, "r²SCAN": 8.3}, {"member": "Fe on a site of Al", "HSE06": 11.0, "DD-r²SCAN": 10.9, "r²SCAN": 10.4}, {"member": "Mg on a site of Al", "HSE06": 7.4, "DD-r²SCAN": 7.1, "r²SCAN": 7.1, "HSEsol": 6.9}, {"member": "Mn on a site of Al", "HSE06": 13.6, "DD-r²SCAN": 13.5, "r²SCAN": 13.0}, {"member": "Ni on a site of Al", "HSE06": 7.5, "DD-r²SCAN": 7.4, "r²SCAN": 7.0}, {"member": "Sn on a site of Al", "HSE06": 24.0, "DD-r²SCAN": 22.8, "r²SCAN": 23.2}, {"member": "Zn on a site of Al", "HSE06": 9.7, "DD-r²SCAN": 9.3, "r²SCAN": 9.3, "HSEsol": 8.9}], "agreement": {"margin": 0.7, "all methods": {"on_each_member's_sign": {"agree": 8, "disagree": 0}, "on_each_pair's_order": {"agree": 25, "disagree": 0, "too_close_to_tell": 3}}, "DD-r²SCAN against HSE06": {"on_each_member's_sign": {"agree": 8, "disagree": 0}, "on_each_pair's_order": {"agree": 25, "disagree": 0, "too_close_to_tell": 3}, "mean_difference": -0.337, "mean_absolute_difference_as_percent_of_the_mean_size": 3.0, "mean_absolute_difference_in_changes_between_members_as_percent_of_their_mean_size": 6.7}, "r²SCAN against HSE06": {"on_each_member's_sign": {"agree": 8, "disagree": 0}, "on_each_pair's_order": {"agree": 25, "disagree": 0, "too_close_to_tell": 3}, "mean_difference": -0.512, "mean_absolute_difference_as_percent_of_the_mean_size": 4.5, "mean_absolute_difference_in_changes_between_members_as_percent_of_their_mean_size": 3.3}, "HSEsol against HSE06": {"on_each_member's_sign": {"agree": 2, "disagree": 0}, "on_each_pair's_order": {"agree": 1, "disagree": 0}, "mean_difference": -0.65, "mean_absolute_difference_as_percent_of_the_mean_size": 7.6, "mean_absolute_difference_in_changes_between_members_as_percent_of_their_mean_size": 13.0}}}]}